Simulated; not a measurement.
{"material": "P6₃/mmc WSe₂(0001) on Fm-3m Rb₂S(111)", "family": "junctions of semiconductors and insulators", "design": {"substrate": "Rb2S", "film": "WSe2", "fit": 1}, "method": "One abrupt interface between two stoichiometric slabs in vacuum, at 0 K, with the film strained to the substrate. Indices are on the axes of each space group's standard setting. Each crystal was relaxed beforehand in r²SCAN+rVV10 in VASP. The learned potential PET-MAD ranked its faces and endings, and with D3 chose the arrangement, and but for magnetic metals and some other magnets set the film's thinning and inner displacements and each slab's far face, which DFT holds as they are. r²SCAN+rVV10 in our DFT code (PAW, 480 eV, dipole correction) relaxed up to 6 Å on each side of the interface, and the same atoms of each slab alone, for up to three pairs of endings. The values are those of the pair with the highest work of separation less the cost of its two cuts, which is the potential's less what the bare slabs gain in DFT. Band edges are those of the unstrained bulk crystals in HSE06, plus any spin–orbit shift from r²SCAN in VASP, lined up by the atoms' potentials in each slab's middle, and followed to the interface along any field there.", "check_against_measurements": {"summary": "The valence offsets were compared with published measurements on 103 pairs, whatever face was measured, and the conduction offsets on 40, many of them derived from measured gaps. They were 0.91 and 0.93 eV off (root mean square). Half of the valence offsets were within 0.38 eV, but 19 missed by over 1 eV, and the worst by 3.9 eV. Sorted afterwards, those with a face that is said to be made neutral by a partly filled plane, or with a warning of a field, did no better than predicting no change, and those with a gap of over 6 eV were about 1.2 eV off. The work and the dipole are unchecked. About a fifth of the library was added after this comparison: most of its magnets, ordered alloys and semimetals, every crystal of over 24 atoms, and those with Pr, Nd or a noble gas.", "properties": {"valence offset": {"bar": "missed, with a mean error in a change of 0.92 eV, against a bar of 0.35 and 1.76 for predicting no change", "least_change_taken_as_resolved": "0.95 eV"}, "conduction offset": {"bar": "missed, with a mean error in a change of 0.70 eV, against a bar of 0.35 and 1.42 for predicting no change", "least_change_taken_as_resolved": "0.95 eV"}}}, "known_limit": "Our DFT code often warns that a k-mesh, which is shifted off Γ, lacks the crystal's symmetry. For 107 bulk crystals with that warning, the HSE06 gaps were within 0.1 eV of VASP's. Its effect on the slabs is untested.", "warnings": ["Nothing tests how far the two crystals would react in time, or whether this interface could be grown. Other faces, endings or oxygen contents can give very different values."], "substrate": {"formula": "Rb2S", "space_group": "Fm-3m", "lattice_lengths_A": [7.717, 7.717, 7.717], "face": "(111)", "cells_in_the_ending": 1, "outer_planes_before_relaxing": "Rb, S at 1.1 Å, Rb at 2.2 Å", "on_the_relaxed_bare_face": "each element's outermost atom lies at a depth of 0.0 Å for Rb and 1.2 Å for S", "hse06_gap_eV": 2.96, "r2scan_rvv10_gap_without_spin_orbit_coupling_eV": 2.27, "spin_orbit_coupling_included": true, "bare_ionisation_energy_eV": 3.39, "bare_electron_affinity_eV": 0.43}, "film": {"formula": "WSe2", "space_group": "P6_3/mmc", "lattice_lengths_A": [3.299, 3.299, 13.083], "face": "(0001)", "cells_in_the_ending": 1, "outer_planes_before_relaxing": "Se, W at 1.7 Å", "on_the_relaxed_bare_face": "each element's outermost atom lies at a depth of 0.0 Å for Se and 1.7 Å for W", "note": "The lattice lengths are the unstrained crystal's, and the bare levels the strained film's.", "hse06_gap_eV": 1.42, "r2scan_rvv10_gap_without_spin_orbit_coupling_eV": 1.12, "spin_orbit_coupling_included": true, "bare_ionisation_energy_eV": 4.88, "bare_electron_affinity_eV": 3.46}, "fit": "3 cells of WSe₂(0001) on 1 of Rb₂S(111), with [01-10] along [10-1], in 25.8 Å² and 51 atoms; the film is strained by −4.5% and −4.5% in the plane and +3.1% along its normal", "values": {"valence_offset_eV": -0.32, "conduction_offset_eV": -1.86, "work_of_separation_J_per_m2": 0.25, "shortest_distance_across_A": 3.64, "interface_dipole_eV": 1.17, "alignment": "staggered (type II), with the lower conduction edge in WSe₂ and the higher valence edge in Rb₂S"}, "standard_errors": {}, "definitions": {"valence_offset_eV": "The film's valence edge less the substrate's.", "conduction_offset_eV": "The film's conduction edge less the substrate's.", "work_of_separation_J_per_m2": "The energy to part the interface into two relaxed slabs, with the film still strained.", "shortest_distance_across_A": "The shortest distance between an atom of the substrate and one of the film.", "interface_dipole_eV": "How far joining raises the film's levels against the substrate's, from where a common vacuum level puts them."}, "search": ["the learned potential PET-MAD, with D3's dispersion, relaxed 32 placings, and has a work of separation of 0.39 J/m² for this one", "Rb₂S ends, before relaxing and in one cell of its face, in Rb, S at 1.1 Å, Rb at 2.2 Å", "WSe₂ ends, before relaxing and in one cell of its face, in Se, W at 1.7 Å"], "other_endings": [], "bonding": "shortest distance across 3.64 Å (Se–Rb, the film's atom first); contacts within 1.17 times their covalent radii and 0.7 Å of both atoms' shortest: Se–Rb 11.6 per nm² at 3.64–3.66 Å", "structure": {"cell_A": [[5.457, 0.0, 0.0], [-2.728, 4.726, 0.0], [0.0, 0.0, 60.48]], "symbols": "Rb S Rb Rb S Rb Rb S Rb Rb S Rb Rb S Rb Se W Se Se W Se Se W Se Se W Se Se W Se Se W Se Se W Se Se W Se Se W Se Se W Se Se W Se Se W Se", "substrate_atoms": 15, "positions_from_the_learned_potential_A": [[2.73, 1.58, 6.67], [0.0, 3.16, 7.84], [0.0, 0.0, 8.99], [0.0, 3.15, 11.22], [0.0, 0.0, 12.33], [2.73, 1.58, 13.45], [0.0, 0.0, 15.67], [2.73, 1.58, 16.79], [0.0, 3.15, 17.9], [2.73, 1.58, 20.13], [0.0, 3.15, 21.24], [-2.73, 4.72, 22.39], [-0.02, 3.15, 24.64], [2.71, 4.72, 25.66], [2.71, 1.58, 26.91], [0.91, 1.54, 53.81], [-0.91, 4.69, 52.08], [0.91, 1.54, 50.36], [-0.92, 4.7, 47.0], [0.9, 1.55, 45.27], [-0.92, 4.7, 43.55], [0.9, 1.55, 40.25], [-0.92, 4.7, 38.53], [0.9, 1.55, 36.81], [-0.91, 4.71, 33.45], [0.91, 1.56, 31.73], [-0.91, 4.7, 30.01], [3.64, 3.12, 53.81], [4.55, 1.54, 52.08], [3.64, 3.12, 50.36], [4.54, 1.55, 47.0], [3.63, 3.12, 45.27], [4.54, 1.55, 43.55], [3.63, 3.13, 40.25], [4.54, 1.55, 38.53], [3.63, 3.13, 36.81], [4.54, 1.56, 33.45], [3.63, 3.13, 31.73], [4.55, 1.56, 30.01], [0.91, 4.69, 53.81], [1.82, 3.12, 52.08], [0.91, 4.69, 50.36], [1.81, 3.12, 47.0], [0.9, 4.7, 45.27], [1.81, 3.12, 43.55], [0.9, 4.7, 40.25], [1.81, 3.13, 38.53], [0.9, 4.7, 36.81], [1.81, 3.13, 33.45], [0.91, 4.71, 31.73], [1.81, 3.14, 30.01]], "relaxed_positions_A": [[2.73, 1.58, 6.67], [0.0, 3.16, 7.84], [0.0, 0.0, 8.99], [0.0, 3.15, 11.22], [0.0, 0.0, 12.33], [2.73, 1.58, 13.45], [0.0, 0.0, 15.67], [2.73, 1.58, 16.79], [0.0, 3.15, 17.9], [2.73, 1.58, 20.13], [0.0, 3.15, 21.24], [-2.73, 4.73, 22.37], [-0.01, 3.15, 24.6], [2.72, 4.73, 25.71], [2.72, 1.57, 26.83], [0.92, 1.54, 53.72], [-0.91, 4.7, 51.99], [0.91, 1.54, 50.27], [-0.92, 4.7, 46.91], [0.9, 1.55, 45.19], [-0.92, 4.7, 43.46], [0.9, 1.55, 40.17], [-0.92, 4.7, 38.44], [0.9, 1.55, 36.72], [-0.91, 4.71, 33.43], [0.91, 1.56, 31.71], [-0.91, 4.71, 29.99], [3.64, 3.12, 53.72], [4.55, 1.54, 51.99], [3.64, 3.12, 50.27], [4.54, 1.55, 46.91], [3.63, 3.13, 45.19], [4.54, 1.55, 43.46], [3.63, 3.13, 40.17], [4.54, 1.55, 38.44], [3.63, 3.13, 36.72], [4.55, 1.56, 33.43], [3.64, 3.13, 31.71], [4.55, 1.56, 29.99], [0.92, 4.7, 53.72], [1.82, 3.12, 51.99], [0.91, 4.69, 50.27], [1.81, 3.13, 46.91], [0.9, 4.7, 45.19], [1.81, 3.13, 43.46], [0.9, 4.7, 40.17], [1.81, 3.13, 38.44], [0.9, 4.7, 36.72], [1.82, 3.14, 33.43], [0.91, 4.71, 31.71], [1.82, 3.14, 29.99]], "largest_force_eV_per_A": 0.014}, "notes_on_the_results": {"warnings": ["In the slab of WSe₂, the elements' potentials have shifted from the bulk's by amounts that differ by 0.28 eV, and their mean places its edges."]}, "run_times": ["structure search with the learned potential PET-MAD and D3 (51 atoms): 75 s on 16 vCPUs (AMD EPYC).", "r²SCAN+rVV10 potentials and edges of a bulk crystal in our DFT code, 2 runs (3 to 6 atoms): 4 to 6 s each on 16 vCPUs (AMD EPYC).", "HSE06 band edges of a bulk crystal in our DFT code, 2 runs (3 to 6 atoms): 5 to 15 s each on 16 vCPUs (AMD EPYC).", "r²SCAN+rVV10 relaxation of a slab in our DFT code, 3 runs (15 to 51 atoms): 39 to 170 s each on 16 vCPUs (AMD EPYC, Intel Xeon).", "r²SCAN+rVV10 single point of a slab in our DFT code, 3 runs (15 to 51 atoms): 10 to 134 s each on 16 vCPUs (AMD EPYC)."]}